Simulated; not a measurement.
{"formula": "NbPo2", "space_group": "R3m", "property": "magnetic ground state among collinear orders", "method": {"name": "r²SCAN+rVV10", "program": "dft", "known_error": "On metals with no moment on V to Ni or in an f shell in our tests, it told rightly whether a magnet has a net moment or is an antiferromagnet in 4 of 7, gave moments to 7 of 18 that have no magnetic order, and made weak magnets' moments several times too large."}, "notes": ["The moments are spins alone, and a site's is that within a sphere whose radius is about 0.4 of its atom's shortest bond.", "A label such as Po1 counts that element's sites, in the structure's order.", "The values with spin–orbit coupling rest on a further run, with no atom moved and the spins started along c. All the others leave it out.", "Nearly all the compounds of Po from which the hull is built are copies of like elements' compounds, so a missing competing phase is likelier than usual.", "r²SCAN+rVV10 can give a metal moments that are too large, or that the real one lacks, and can choose the wrong order."], "caution": "Some of these results are doubtful; see the notes after them.", "structure": {"cell": {"a": 3.807, "c": 21.643}, "sites": [["Nb", "3a", 0, 0, 0], ["Po", "3a", 0, 0, 0.2458], ["Po", "3a", 0, 0, 0.4212]], "relaxed_in": "r²SCAN+rVV10", "starting_structure": "a guess, made by putting other elements into another crystal's structure, with its cell estimated from like compounds, by learned potentials and a fit to DFT's volumes"}, "values": {"magnetic_order": "ferromagnetic", "kind_of_order_is_decided_in_this_method": false, "net_moment_μB_per_formula_unit": 0.96, "magnetisation_T": 0.12, "site_moments_μB": {"Nb": 0.74, "Po1": -0.04, "Po2": -0.04}, "spin_polarisation_at_fermi_level_percent": -31, "with_spin_orbit": {"sizes_of_spin_moments_μB": {"Nb": 0.68}, "net_spin_moment_μB_per_formula_unit": 0.89}, "without_it_on_the_same_k_points": {"sizes_of_spin_moments_μB": {"Nb": 0.74}, "net_spin_moment_μB_per_formula_unit": 0.96}, "list_of_orders": [{"order": "parallel spins", "energy_meV_per_magnetic_atom": 0}, {"order": "spins opposed in none of the Nb–Nb pairs at 3.81 Å, none at 6.60 Å and all at 7.53 Å", "energy_meV_per_magnetic_atom": 0.8}, {"order": "spins opposed in 1/3 of the Nb–Nb pairs at 3.81 Å, 2/3 at 6.60 Å and 5/6 at 7.53 Å (0.3 to 0.7 μB on Nb)", "energy_meV_per_magnetic_atom": 14.4}, {"order": "spins opposed in 2/3 of the Nb–Nb pairs at 3.81 Å, 2/3 at 6.60 Å and 1/3 at 7.53 Å (0.3 μB on Nb)", "energy_meV_per_magnetic_atom": 51}]}, "ground_state": {"method": "r²SCAN+rVV10", "program": "dft", "energy_above_hull_meV_per_atom": 20}, "notes_on_the_results": {"notes": ["By their coarse meshes of k-points, the list's energies can be several meV off.", "The polarisation is averaged over about 0.1 eV, and is negative since it favours the minority spin.", "The crystal lies 20 meV per atom above another structure of this formula, one built by analogy with a form of NbTe₂, in space group C2/m.", "The magnetic order is undecided, since the lowest states are too close to rank with confidence. One of them has opposed spins and no net moment, and the values are for another.", "This is the lowest state found from seven collinear starts. The list's distances and energies, per Nb, are from rougher runs with fewer k-points, on the structure relaxed from parallel spins. With the two compared states relaxed and with the full k-points, the best other state lies 0.4 meV per Nb higher. The list leaves out further states, from +51 up.", "It isn't a half-metal: the majority spin has a gap of 0.74 eV, but the Fermi level lies 0.07 eV below it.", "Spin–orbit coupling takes the ground state's density of states at the Fermi level from 0.22 to 0.44 per eV per atom."]}}